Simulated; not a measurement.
{"series": "Local modes of Si_Ge–F_i in germanium, by charge", "what_changes": "the charge", "about": "These values are gathered from the members' own records, and the series may have further members that aren't given here. A pair of members is compared in the methods that have both. The methods disagree on it if two put it in opposite orders, each by more than any stated margin, and it's otherwise too close to tell if one is within that margin. Signs are counted likewise. A percentage is null where the mean size is within the margin. Agreement between methods doesn't show that they're right.", "quantities": [{"quantity": "the harmonic wavenumber of the highest local vibrational mode of the defect's light atoms and their neighbours, in cm⁻¹", "methods_and_checks": ["Plane-wave PAW DFT in VASP, by finite displacements, in cells of 64 to 224 sites. Each method relaxes the defect itself, on one fixed lattice. A mode counts as local only outside the host's phonon bands, so a defect with none may still vibrate faster than one whose mode lies in a gap between them. Another method's value is for the mode that is highest in r²SCAN, though it may not be that method's own highest. It's r²SCAN's value times their ratio, which may be from a smaller cell or fewer k-points. A small v is a vacancy. For modes of heavier atoms, r²SCAN passed a check against 45 measured lines in semiconductors, with none in an oxide. It found no mode for one. Its harmonic values of the rest were 2.0% off on average and 9% at worst, and its changes between defects in one host were 8% off, with the right sign in 269 of the 270 that were over 3%. HSE06 was about 2% off, and PBEsol and RPBE 3 to 4% too low."], "members": [{"member": "-1", "note": "In r²SCAN it lies 53% above the host's phonon bands. The light atom with the largest share is F (58%), which is nearest to Si at 1.78 Å and Ge at 2.61 Å. It's sensitive to the cell's size.", "r²SCAN": 454.0, "PBEsol": 430.0, "RPBE": 412.0}, {"member": "+1", "note": "In r²SCAN it lies 116% above the host's phonon bands. The light atom with the largest share is F (65%), which is nearest to Si at 1.69 Å and Ge at 1.99 Å.", "r²SCAN": 641.0, "HSE06": 646.0, "PBEsol": 598.0, "RPBE": 596.0}], "agreement": {"margin": 10.0, "all methods": {"on_each_member's_sign": {"agree": 2, "disagree": 0}, "on_each_pair's_order": {"agree": 1, "disagree": 0}}, "PBEsol against r²SCAN": {"on_each_member's_sign": {"agree": 2, "disagree": 0}, "on_each_pair's_order": {"agree": 1, "disagree": 0}, "mean_difference": -33.5, "mean_absolute_difference_as_percent_of_the_mean_size": 6.1, "mean_absolute_difference_in_changes_between_members_as_percent_of_their_mean_size": 10.2}, "RPBE against r²SCAN": {"on_each_member's_sign": {"agree": 2, "disagree": 0}, "on_each_pair's_order": {"agree": 1, "disagree": 0}, "mean_difference": -43.5, "mean_absolute_difference_as_percent_of_the_mean_size": 7.9, "mean_absolute_difference_in_changes_between_members_as_percent_of_their_mean_size": 1.6}}}]}